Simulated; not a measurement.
{"property": "cleavage", "host": "Cu2O", "host_structure": "cuprite", "plane": "(1 1 0)", "series": ["The cleavage of cuprite Cu2O", "The cleavage of cuprite crystals on (1 1 0)"], "definition": "The work of separation is the energy to part the crystal at a cut, per unit area, and so is the sum of the two new faces' energies. The rigid one moves the two sides apart with no atom relaxed, and the traction is its slope with the opening. The cut is the one with the lowest relaxed work that was found in the plane's own cell, and the lowest work also counts any wider cell that was searched. Griffith's toughness is the stress intensity at which a sharp mode-I crack on this plane releases the lowest work, by anisotropic elasticity in plane strain. It is given as a range over the directions of the crack's front. It leaves out lattice trapping and plastic flow, so a ductile metal's real toughness is far higher. The z axis is the plane's normal, so a slab's upper face is (1 1 0).", "method": "r²SCAN in VASP 6.6.1 (a patched build), on 36 atoms that are 18.0 Å thick, in a cell of 4.25 × 6.01 Å, with about 12.5 Å of vacuum once they're apart. The learned potential PET-MAD ranked 13 cuts of the plane's own cell, and searched the lowest for other forms, in 170 relaxations from shakes and bursts of heat. It searched 3 doubled cells likewise, for reconstructions and stepped cuts, in 3388 more. r²SCAN then relaxed the starts that are listed, and every value and structure here is DFT's. No atom was added or removed, and a reconstruction of a longer period would be missed. Forms in which N or O pairs as in a molecule were left out, where there was any other. Proposed forms in which a layer peels off were left out, since in a metastable crystal they begin another phase. So were clean faces on which the search's heat or hard shakes had put an atom on another element's site, or sunk one metal below another, which takes diffusion. The slab's middle, with 10 of its atoms, was held as in the crystal. The rest was relaxed on 8 k-points, and the energy is on 18 k-points, with Gaussian smearing of 0.07 eV and, where its faces differ, a dipole correction. A relaxation had that only if the slab has a gap and its two vacuum levels differ by over 1 eV. The closed cell has the same points in the plane, and its cut was opened by lengthening its third vector. All values are from plane waves to 600 eV and the PAW datasets Cu_GW and O_GW_new. Stresses were corrected for the basis's Pulay stress. Moments, parallel on each face, were tried on the atoms that lose bonds, in the rigid cut and in any low slab with a gap under 0.6 eV. A magnetic state is given if it's over 4 meV lower, so where moments are just setting in, a traction can be too high by a few per cent of the peak. PBEsol and r²SCAN+rVV10 repeated the key energies, and the traction at r²SCAN's peak, as single points on its structures, strained to their own lattices, but for r²SCAN+rVV10, which is on r²SCAN's. HSE06 repeated the relaxed work on the unstrained structures and 8 k-points, with r²SCAN's change to the finer mesh added. The other functionals had the starting moments of r²SCAN's magnetic states, and tried no others. Bader's charges are from critic2. Neighbours are listed out to 2.24 Å, or to 1.22 times the nearest one's distance if that is more, and gaps are those on the k-mesh. There is no spin–orbit coupling, zero-point motion or temperature.", "known_errors": "On the cases calculated so far, the main method missed its check against published measurements, most of them taken from abstracts or at second hand: Griffith's toughness was off by 31% (0.18 MPa√m) at the median of 37 measured planes of brittle crystals, and too low in 25, and the order was right in 92% of the pairs whose measurements differ by over 30%. The plane of lowest toughness was one that is seen to cleave most readily in 36 of 47 crystals. In a sample of planes, a finer k-mesh or a thicker slab moved the work by under 1%, but by 3% where a face reconstructs deeply. Single points in a second code, our DFT code, on the same structures gave most works within 2%, and all within about 4%. With dispersion a slab still attracts its images: twice the vacuum raised such functionals' works by up to 0.013 J/m², which is 3% of a layered crystal's. A harder search of the wider cells was then added wherever a wider form competes, except in metallic elements, but such a plane may have a still lower one. The traction is that of the cut of the lowest rigid work, and on the learned potential another cut's peak is over 10% lower in 4% of planes.", "doubts": ["Some of these results are doubtful; see the notes after them."], "rigid_work_of_separation_J_per_m2": {"r2SCAN": 3.19, "PBEsol": 3.14, "r2SCAN+rVV10": 3.6}, "relaxed_work_of_separation_J_per_m2": {"r2SCAN": 1.878, "PBEsol": 1.754, "r2SCAN+rVV10": 2.23, "HSE06": 1.747}, "relaxed_work_of_separation_in_a_wider_cell_J_per_m2": {"r2SCAN": 1.599, "PBEsol": 1.484, "r2SCAN+rVV10": 1.95}, "agreement_on_the_lowest_work": "The methods span 0.466 J/m², or 28% of their mean size.", "peak_traction_GPa": {"r2SCAN": 21.2, "PBEsol": 21.5, "r2SCAN+rVV10": 22.5}, "agreement_on_the_traction": "The methods span 1.3 GPa, or 6% of their mean size.", "opening_at_the_peak_r2SCAN_ang": 0.45, "Griffith_toughness_r2SCAN_MPa_sqrt_m": [0.215, 0.217], "stiffness_along_the_normal_r2SCAN_GPa": 137, "cut": {"bonds_broken_in_the_cell": "2 Cu–O of 1.84 Å", "outermost_atoms": "1 Cu on both faces", "shape": "it shares one atomic plane's atoms between the sides", "bonds_broken_per_nm2": 7.8, "rigid_work_per_broken_bond_r2SCAN_eV": 2.54}, "perfect_crystal_r2SCAN": {"space_group": "Pn-3m (224)", "conventional_cell_to_which_the_indices_refer": {"a_ang": 4.247}, "gap_eV": 0.79, "atoms": [{"element": "Cu", "neighbours_ang": "2 O at 1.839", "bader_charge_e": 0.56}, {"element": "O", "neighbours_ang": "4 Cu at 1.839", "bader_charge_e": -1.11}]}, "rigid_opening_r2SCAN": {"columns": ["opening_ang", "energy_J_per_m2", "traction_GPa", "gap_eV"], "rows": ["0 | 0.0 | 0.01 | 0.79", "0.15 | 0.111 | 13.3 | 0.75", "0.3 | 0.363 | 19.5 | 0.67", "0.45 | 0.67 | 21.2 | 0.57", "0.6 | 0.985 | 20.7 | 0.44", "0.8 | 1.374 | 18.1 | 0.28", "1.05 | 1.781 | 14.6 | 0.15", "1.4 | 2.206 | 10.1 | 0.1", "1.9 | 2.596 | 5.98 | 0.0", "2.6 | 2.896 | 3.14 | 0.0", "3.6 | 3.089 | 1.12 | 0.0", "apart | 3.185 | – | 0.1"]}, "starts_on_the_coarser_mesh_r2SCAN": [{"start": "the rigid cut", "cut": {"bonds_broken_in_the_cell": "4 Cu–O of 1.84 Å", "outermost_atoms": "2 Cu on the upper face and 1 Cu on the lower", "shape": "the sides interlock by 1.50 Å"}, "work_J_per_m2": 4.2}, {"start": "the rigid cut", "work_J_per_m2": 2.23}, {"start": "the rigid cut", "cut": {"bonds_broken_in_the_cell": "2 Cu–O of 1.84 Å", "outermost_atoms": "2 Cu on the upper face and 2 Cu + 2 O on the lower", "gap_between_its_atomic_planes_ang": 1.5}, "work_J_per_m2": 2.72}, {"start": "the potential's lowest", "work_J_per_m2": 1.88, "ended": "as the one given"}, {"start": "the potential's lowest", "work_J_per_m2": 1.88}, {"start": "the potential's lowest", "cut": {"bonds_broken_in_the_cell": "2 Cu–O of 1.84 Å", "outermost_atoms": "2 Cu on the upper face and 2 Cu + 2 O on the lower", "gap_between_its_atomic_planes_ang": 1.5}, "work_J_per_m2": 2.13}, {"start": "a trial of moments", "cut": {"bonds_broken_in_the_cell": "2 Cu–O of 1.84 Å", "outermost_atoms": "2 Cu on the upper face and 2 Cu + 2 O on the lower", "gap_between_its_atomic_planes_ang": 1.5}, "work_J_per_m2": 2.1}, {"start": "a trial of moments on every atom", "cut": {"bonds_broken_in_the_cell": "2 Cu–O of 1.84 Å", "outermost_atoms": "2 Cu on the upper face and 2 Cu + 2 O on the lower", "gap_between_its_atomic_planes_ang": 1.5}, "work_J_per_m2": 2.1}, {"start": "a shake of the best", "work_J_per_m2": 1.88}, {"start": "the potential's lowest", "cells": 2, "work_J_per_m2": 1.6}, {"start": "the potential's lowest", "cells": 2, "cut": "another, which is stepped", "work_J_per_m2": 1.6, "ended": "as the one given"}, {"start": "a shake of the best", "cells": 2, "cut": "another, which is stepped", "work_J_per_m2": 1.6}], "relaxed_slab_r2SCAN": {"slab_gap_eV": 0.73, "ionisation_energy_of_the_highest_filled_level_which_may_be_a_surface_state_eV": 4.37, "outermost_atoms_of_either_face": [{"element": "Cu", "depth_ang": 0.0, "moved_outwards_ang": -0.95, "moved_sideways_ang": 1.5, "neighbours_ang": "2 O at 1.895", "bader_charge_e": 0.56}, {"element": "O", "depth_ang": 0.46, "moved_outwards_ang": 0.09, "moved_sideways_ang": 0.01, "neighbours_ang": "1 Cu at 1.848, 1 Cu at 1.870, 2 Cu at 1.899", "bader_charge_e": -1.09}, {"element": "O", "depth_ang": 0.47, "moved_outwards_ang": 0.08, "moved_sideways_ang": 0.0, "neighbours_ang": "1 Cu at 1.848, 1 Cu at 1.870, 2 Cu at 1.899", "bader_charge_e": -1.09}, {"element": "Cu", "depth_ang": 0.62, "moved_outwards_ang": -0.07, "moved_sideways_ang": 0.01, "neighbours_ang": "2 O at 1.848", "bader_charge_e": 0.62}, {"element": "Cu", "depth_ang": 0.96, "moved_outwards_ang": -0.41, "moved_sideways_ang": 0.0, "neighbours_ang": "2 O at 1.903", "bader_charge_e": 0.48}], "structure": {"cell_ang": [[4.247, 0.0, 0.0], [0.0, 6.006, 0.0], [0.0, 0.0, 30.5]], "atoms_ang": ["Cu -3.184 1.506 7.817", "Cu -3.183 4.506 8.156", "O 0.002 6.007 7.665", "O -2.121 3.008 7.657", "Cu -1.060 4.509 7.197", "Cu -1.075 2.892 9.203", "Cu -3.188 4.507 10.772", "Cu -3.188 7.510 10.742", "O -0.021 9.008 10.740", "O -2.107 6.011 10.741", "Cu -1.047 6.122 9.209", "Cu -1.055 6.004 12.246", "Cu -3.187 7.507 13.756", "Cu -3.187 10.510 13.756", "O -0.002 12.012 13.756", "O -2.125 9.009 13.756", "Cu -1.072 9.013 12.246", "Cu -1.063 9.009 15.257", "Cu -3.187 10.510 16.759", "Cu -3.187 13.513 16.759", "O -0.002 15.015 16.759", "O -2.125 12.012 16.759", "Cu -1.063 12.012 15.257", "Cu -1.072 12.013 18.268", "Cu -3.186 13.510 19.743", "Cu -3.186 16.514 19.773", "O -0.020 18.012 19.773", "O -2.105 15.015 19.774", "Cu -1.055 15.011 18.268", "Cu -1.051 15.125 21.311", "Cu -3.190 16.512 22.697", "Cu -3.191 19.517 22.358", "O -0.006 21.015 22.857", "O -2.129 18.017 22.849", "Cu -1.080 17.902 21.306", "Cu -1.067 19.514 23.317"]}}, "slab_in_the_wider_cell_r2SCAN": {"cell": "6.01 × 8.49 Å", "sort": "a reconstruction of the same cut, though it was reached from a stepped one", "slab_gap_eV": 0.79, "ionisation_energy_of_the_highest_filled_level_which_may_be_a_surface_state_eV": 4.56, "outermost_atoms_of_either_face": [{"element": "Cu", "depth_ang": 0.0, "neighbours_ang": "2 O at 1.868", "bader_charge_e": 0.53}, {"element": "O", "depth_ang": 0.26, "neighbours_ang": "1 Cu at 1.846, 2 Cu at 1.871, 1 Cu at 1.889", "bader_charge_e": -1.1}, {"element": "Cu", "depth_ang": 0.47, "neighbours_ang": "1 O at 1.846, 1 O at 1.873", "bader_charge_e": 0.58}, {"element": "Cu", "depth_ang": 1.86, "neighbours_ang": "1 O at 1.869, 1 O at 1.889", "bader_charge_e": 0.52}], "structure": {"cell_ang": [[0.0, 6.006, 0.0], [-8.494, 0.0, 0.0], [0.0, 0.0, 30.5]], "atoms_ang": ["Cu -2.942 -4.651 7.880", "Cu -3.427 -1.648 7.880", "O 0.025 -6.011 7.667", "O -2.148 -2.999 7.667", "Cu 3.186 -4.505 7.407", "Cu 1.305 -1.356 7.880", "O 4.272 -6.002 7.667", "O 2.099 -3.008 7.667", "Cu 0.820 -4.359 7.880", "Cu -1.061 -1.502 7.407", "Cu 3.288 -6.156 9.271", "Cu 3.084 -2.855 9.271", "Cu -3.189 -7.508 10.735", "Cu -3.181 -4.505 10.735", "O -0.021 -9.008 10.744", "O -2.101 -6.009 10.744", "Cu 1.066 -7.509 10.735", "Cu 1.058 -4.506 10.735", "O 4.226 -9.012 10.744", "O 2.146 -6.005 10.744", "Cu -0.959 -5.858 9.271", "Cu -1.164 -3.153 9.271", "Cu 3.184 -9.016 12.254", "Cu 3.188 -6.001 12.254", "Cu -3.185 -10.512 13.757", "Cu -3.185 -7.508 13.757", "O 0.000 -12.013 13.757", "O -2.123 -9.010 13.757", "Cu 1.062 -10.512 13.757", "Cu 1.062 -7.508 13.757", "O 4.248 -12.013 13.757", "O 2.124 -9.010 13.757", "Cu -1.064 -9.004 12.254", "Cu -1.059 -6.013 12.254", "Cu 3.186 -12.013 15.259", "Cu 3.186 -9.010 15.259", "Cu -3.185 -13.515 16.761", "Cu -3.185 -10.512 16.761", "O 0.000 -15.016 16.761", "O -2.123 -12.013 16.761", "Cu 1.062 -13.515 16.761", "Cu 1.062 -10.512 16.761", "O 4.248 -15.016 16.761", "O 2.124 -12.013 16.761", "Cu -1.061 -12.013 15.259", "Cu -1.061 -9.010 15.259", "Cu 3.188 -15.023 18.264", "Cu 3.184 -12.007 18.264", "Cu -3.181 -16.518 19.783", "Cu -3.189 -13.515 19.783", "O -0.021 -18.022 19.775", "O -2.101 -15.014 19.775", "Cu 1.058 -16.517 19.783", "Cu 1.066 -13.514 19.783", "O 4.226 -18.017 19.775", "O 2.146 -15.019 19.775", "Cu -1.059 -15.010 18.264", "Cu -1.064 -12.019 18.264", "Cu 3.084 -18.168 21.247", "Cu 3.288 -14.867 21.247", "Cu -3.427 -19.375 22.638", "Cu -2.942 -16.372 22.638", "O 0.025 -21.018 22.851", "O -2.148 -18.024 22.851", "Cu -1.061 -19.521 23.111", "Cu 0.820 -16.664 22.638", "O 4.272 -21.027 22.851", "O 2.099 -18.015 22.851", "Cu -1.164 -17.871 21.247", "Cu -0.959 -15.165 21.247", "Cu 1.305 -19.667 22.638", "Cu 3.186 -16.518 23.111"]}}, "notes_on_the_results": {"doubts": ["Even in the plane's own cell, the clean faces are a reconstruction that the search found, and which may need heat to form. Relaxed as they were cut, their work without spin is 0.35 J/m², or 19%, higher.", "HSE06 wasn't run in the wider cell."]}, "run_times": ["r²SCAN relaxation of the crystal, in VASP (6 atoms): 124 s on 16 vCPUs (AMD EPYC).", "a search of cuts and their faces on the learned potential PET-MAD (36 atoms): 502 s on 16 vCPUs (Intel Xeon).", "r²SCAN relaxation of a slab, in VASP, 11 runs (36 to 72 atoms): 832 to 4,765 s each on 32 vCPUs (AMD EPYC, Intel Xeon).", "r²SCAN relaxation of a slab, from a shake, in VASP, 2 runs (36 to 72 atoms): 1,099 to 4,901 s each on 32 vCPUs (AMD EPYC, Intel Xeon).", "r²SCAN single point of a slab, in VASP, 8 runs (36 to 72 atoms): 217 to 2,756 s each on 32 vCPUs (AMD EPYC, Intel Xeon).", "r²SCAN single point of the closed cell, in VASP, 2 runs (36 atoms): 116 to 176 s each on 32 vCPUs (AMD EPYC).", "r²SCAN single point of a partly opened cut, in VASP, 10 runs (36 atoms): 130 to 331 s each on 32 vCPUs (AMD EPYC, Intel Xeon).", "PBEsol relaxation of the crystal, in VASP (6 atoms): 32 s on 16 vCPUs (Intel Xeon).", "PBEsol single point of the closed cell, in VASP (36 atoms): 111 s on 32 vCPUs (AMD EPYC).", "PBEsol single point of a slab, in VASP, 4 runs (36 to 72 atoms): 236 to 2,201 s each on 32 vCPUs (AMD EPYC, Intel Xeon).", "PBEsol single point of a partly opened cut, in VASP (36 atoms): 140 s on 32 vCPUs (AMD EPYC).", "r²SCAN+rVV10 single point of the closed cell, in VASP (36 atoms): 170 s on 32 vCPUs (AMD EPYC).", "r²SCAN+rVV10 single point of a slab, in VASP, 4 runs (36 to 72 atoms): 486 to 2,197 s each on 32 vCPUs (AMD EPYC, Intel Xeon).", "r²SCAN+rVV10 single point of a partly opened cut, in VASP (36 atoms): 191 s on 32 vCPUs (AMD EPYC).", "HSE06 single point of the closed cell, in VASP (36 atoms): 2,698 s on 32 vCPUs (AMD EPYC).", "HSE06 single point of a slab, in VASP (36 atoms): 5,100 s on 32 vCPUs (AMD EPYC).", "a search of faces in a wider cell on the learned potential PET-MAD, 6 runs (72 atoms): 2,051 to 8,240 s each on 16 vCPUs (AMD EPYC, Intel Xeon).", "r²SCAN phonons and stiffness of the unstrained crystal, in VASP (24 atoms): 298 s on 32 vCPUs (Intel Xeon)."]}